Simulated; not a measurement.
{"material": "amorphous Al₃₅Si₂₅Mg₂₂La₁₈ oxide", "family": "silicate, aluminate and oxynitride glasses", "design": {"Al": 35, "Mg": 22, "Sr": 0, "La": 18, "Y": 0, "Sc": 0, "Ta": 0, "Ti": 0, "nitrogen": 0}, "nominal_atomic_percent": {"Al": 13.92, "Si": 9.94, "Mg": 8.75, "La": 7.16, "O": 60.24}, "method": "One small cell of this glass, which a learned potential quenched from the melt. r²SCAN in the DFT code relaxed the atoms without spin, in a cell whose volume the potential had set, and HSE06 was run on the result. A gap lies between a cell's highest filled and lowest empty levels at Γ, so tail and defect states count. The formation energy is from the elements' crystals and O₂ and N₂ molecules, with no correction. The quench is many orders of magnitude faster than any real melt's, and the glass has no hydrogen or pores, so a deposited film may be denser or lighter. This composition may crystallise or unmix when it is really melted.", "check_against_measurements": "None of these values has been checked against measurements.", "atoms_in_the_cell": {"Al": 10, "La": 6, "Mg": 7, "O": 47, "Si": 8}, "shows_crystalline_order": false, "formation_energy_ev_per_atom": -3.161, "r2scan_gap_ev": 4.333, "hse06_gap_ev": 5.414, "relaxation": {"converged": true, "steps": 7, "energy_change_ev": -0.105, "largest_force_left_ev_per_angstrom": 0.027}, "structure_from_the_learned_potential": {"cubic_cell_side_angstrom": 10.126, "positions_angstrom": {"Al": [[0.967, 0.42, 7.534], [4.459, 6.95, 4.492], [0.158, 7.601, 4.471], [2.265, 8.857, 5.472], [6.257, 1.733, 8.567], [8.682, 1.95, 7.123], [4.63, 6.35, 1.688], [2.666, 8.688, 2.579], [1.268, 6.905, 7.564], [2.839, 7.607, 9.907]], "La": [[3.467, 1.092, 0.589], [5.03, 4.596, 8.991], [4.832, 8.805, 7.56], [1.42, 3.759, 9.053], [9.702, 4.13, 4.752], [8.037, 6.437, 2.323]], "Mg": [[8.341, 9.223, 8.328], [5.139, 0.705, 3.734], [8.74, 0.789, 4.546], [8.468, 3.543, 9.855], [3.469, 1.731, 7.047], [0.209, 9.48, 0.519], [7.049, 1.48, 1.373]], "O": [[2.749, 7.626, 8.151], [9.309, 3.228, 8.097], [9.736, 1.986, 3.345], [3.667, 6.126, 0.258], [5.467, 4.989, 2.342], [7.621, 0.866, 7.972], [2.408, 0.062, 6.528], [1.467, 5.306, 6.901], [7.214, 8.247, 6.386], [9.85, 0.912, 6.325], [5.886, 0.005, 1.25], [6.669, 2.71, 9.97], [6.134, 3.1, 7.391], [3.705, 7.219, 2.891], [10.036, 3.214, 0.885], [3.939, 8.355, 5.388], [7.759, 2.325, 5.591], [1.237, 0.953, 1.346], [8.587, 7.175, 8.148], [8.268, 5.759, 5.945], [3.642, 5.67, 5.308], [6.854, 9.994, 4.343], [8.352, 5.45, 0.044], [5.859, 3.959, 4.791], [6.635, 8.79, 9.176], [5.012, 1.569, 5.595], [10.052, 6.12, 3.632], [0.154, 9.46, 8.639], [6.223, 7.298, 4.172], [4.727, 0.926, 8.449], [5.944, 2.312, 2.764], [6.003, 7.395, 1.242], [7.822, 4.229, 3.046], [0.881, 7.826, 6.101], [4.224, 8.758, 9.992], [3.461, 3.303, 10.093], [1.891, 8.404, 1.016], [9.122, 7.842, 0.594], [0.642, 6.358, 9.17], [1.859, 1.646, 8.421], [1.85, 3.642, 5.004], [8.743, 8.405, 4.209], [8.849, 0.824, 1.164], [3.608, 0.002, 2.754], [1.48, 8.658, 3.884], [6.05, 6.315, 7.622], [3.451, 3.766, 7.207]], "Si": [[6.247, 3.84, 3.197], [2.675, 4.587, 5.995], [7.191, 8.485, 4.745], [5.796, 8.788, 0.405], [6.136, 2.719, 5.799], [10.037, 1.815, 1.744], [7.493, 6.658, 6.998], [9.216, 6.69, 9.595]]}}, "structure_relaxed_by_dft": {"cubic_cell_side_angstrom": 10.126, "positions_angstrom": {"Al": [[0.958, 0.451, 7.545], [4.443, 6.972, 4.507], [0.152, 7.563, 4.476], [2.242, 8.883, 5.468], [6.256, 1.72, 8.55], [8.67, 1.951, 7.103], [4.621, 6.349, 1.704], [2.658, 8.705, 2.581], [1.26, 6.884, 7.554], [2.847, 7.595, 9.916]], "La": [[3.448, 1.098, 0.577], [5.038, 4.572, 9.004], [4.833, 8.813, 7.564], [1.417, 3.763, 9.083], [9.781, 4.095, 4.764], [8.033, 6.421, 2.337]], "Mg": [[8.338, 9.22, 8.308], [5.13, 0.722, 3.751], [8.744, 0.814, 4.534], [8.473, 3.522, 9.808], [3.454, 1.771, 7.027], [0.183, 9.47, 0.52], [7.043, 1.469, 1.386]], "O": [[2.737, 7.603, 8.163], [9.331, 3.214, 8.062], [9.741, 1.997, 3.334], [3.663, 6.114, 0.272], [5.48, 4.995, 2.35], [7.613, 0.855, 7.94], [2.398, 0.07, 6.548], [1.445, 5.297, 6.859], [7.242, 8.28, 6.387], [9.849, 0.92, 6.308], [5.864, 0.012, 1.249], [6.679, 2.683, 9.964], [6.176, 3.111, 7.397], [3.699, 7.226, 2.9], [10.007, 3.166, 0.855], [3.916, 8.382, 5.39], [7.766, 2.347, 5.57], [1.227, 0.935, 1.347], [8.568, 7.178, 8.161], [8.293, 5.777, 5.945], [3.642, 5.68, 5.309], [6.867, 10.011, 4.35], [8.342, 5.429, 0.034], [5.866, 3.987, 4.801], [6.642, 8.813, 9.185], [5.02, 1.602, 5.593], [10.074, 6.084, 3.626], [0.128, 9.508, 8.649], [6.205, 7.325, 4.194], [4.714, 0.94, 8.428], [5.951, 2.323, 2.778], [5.993, 7.398, 1.24], [7.833, 4.231, 3.046], [0.87, 7.834, 6.108], [4.23, 8.75, 9.968], [3.502, 3.283, 10.085], [1.899, 8.416, 1.006], [9.13, 7.811, 0.607], [0.616, 6.345, 9.153], [1.868, 1.658, 8.436], [1.92, 3.562, 5.057], [8.728, 8.357, 4.173], [8.837, 0.779, 1.185], [3.601, 0.006, 2.789], [1.453, 8.656, 3.88], [6.049, 6.33, 7.597], [3.469, 3.807, 7.248]], "Si": [[6.262, 3.849, 3.217], [2.697, 4.584, 6.012], [7.197, 8.499, 4.744], [5.789, 8.791, 0.409], [6.15, 2.746, 5.806], [10.022, 1.785, 1.734], [7.498, 6.664, 6.98], [9.2, 6.672, 9.594]]}}, "run_times": ["a learned potential's quench at 7 K/ps in LAMMPS, 4 melts to a run, 4 runs (397 to 400 atoms): 3,449 to 3,526 s each on 4 vCPUs (AMD EPYC).", "a learned potential's quench of 6 small cells in LAMMPS (78 atoms): 199 s on 4 vCPUs (AMD EPYC).", "r²SCAN relaxation, 6 runs (78 to 83 atoms): 19 to 74 s each on 16 vCPUs (AMD EPYC, Intel Xeon).", "r²SCAN single point, 6 runs (78 to 83 atoms): 6 to 15 s each on 16 vCPUs (AMD EPYC, Intel Xeon).", "HSE06 single point, 6 runs (78 to 83 atoms): 12 to 37 s each on 16 vCPUs (AMD EPYC, Intel Xeon)."]}